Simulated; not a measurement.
{"formula": "La4SiO8", "space_group": "Pnma", "property": "infrared spectrum", "method": {"name": "r²SCAN, from the harmonic vibrations at Γ and the Born charges", "program": "dft", "known_error": "In our tests of r²SCAN on 200 measured infrared and Raman lines of 41 crystals, half of the frequencies were within 1.6% and nine in ten within 7%, soft ones worst, but no intensity was compared with a measurement."}, "notes": ["By symmetry, the optical modes are 23Ag + 16B1g + 23B2g + 16B3g, seen in Raman spectra alone; 22B1u + 15B2u + 22B3u, seen in infrared spectra alone; and 16Au, seen in neither.", "Only a few kinds of bond are examined in naming a mode's motion, so it may also stretch others.", "The lines are at their harmonic, transverse frequencies. Stability away from Γ wasn't calculated. Intensities are areas, averaged over directions and for a mole of the formula as it's written. A relative one has the largest as 100, and is null where symmetry forbids the line. Brackets give the direction of the field that is absorbed. Only the main shares of the kinetic energy are given.", "The remaining notes are on the crystal's structure and ground state.", "The gap in r²SCAN is typically 20 to 30% too narrow, by our tests."], "caution": "Some of these results are doubtful; see the notes after them.", "structure": {"cell": {"a": 18.127, "b": 7.642, "c": 5.795}, "sites": [["La", "4c", 0.0095, 0.25, 0.0124], ["La", "4c", 0.2185, 0.25, 0.0275], ["La", "8d", 0.1053, 0.0085, 0.514], ["Si", "4c", 0.3082, 0.25, 0.4927], ["O", "4c", 0.1166, 0.25, 0.2592], ["O", "4c", 0.1246, 0.25, 0.7688], ["O", "4c", 0.3386, 0.25, 0.7605], ["O", "4c", 0.3764, 0.25, 0.3014], ["O", "8d", 0.0043, 0.5148, 0.26], ["O", "8d", 0.2409, 0.5747, 0.9328]], "relaxed_in": "r²SCAN", "starting_structure": "a guess, made by putting other elements into another crystal's structure, and relaxing or resizing it with learned potentials"}, "values": {"infrared_active_lines": 59, "strongest_line_cm-1": 289, "its_intensity_km_per_mol": 1573, "total_intensity_km_per_mol": 11343, "highest_polar_longitudinal_frequency_cm-1": 904, "lines": [{"frequency_cm-1": 42, "symmetry": "Au", "relative_intensity": null, "raman_active": false, "kinetic_energy": "La 85%"}, {"frequency_cm-1": 43, "symmetry": "B3u (∥ a)", "relative_intensity": 0, "raman_active": false, "kinetic_energy": "La 89%"}, {"frequency_cm-1": 55, "symmetry": "Ag", "relative_intensity": null, "raman_active": true, "kinetic_energy": "La 69%, O 23%"}, {"frequency_cm-1": 58, "symmetry": "B3g", "relative_intensity": null, "raman_active": true, "kinetic_energy": "La 82%"}, {"frequency_cm-1": 60, "symmetry": "Au", "relative_intensity": null, "raman_active": false, "kinetic_energy": "La 89%"}, {"frequency_cm-1": 69, "symmetry": "B2u (∥ b)", "relative_intensity": 0, "raman_active": false, "kinetic_energy": "La 85%"}, {"frequency_cm-1": 71, "symmetry": "B1u (∥ c)", "relative_intensity": 1, "raman_active": false, "kinetic_energy": "La 67%, O 28%"}, {"frequency_cm-1": 81, "symmetry": "B1g", "relative_intensity": null, "raman_active": true, "kinetic_energy": "La 91%"}, {"frequency_cm-1": 82, "symmetry": "B2g", "relative_intensity": null, "raman_active": true, "kinetic_energy": "La 93%"}, {"frequency_cm-1": 86, "symmetry": "Ag", "relative_intensity": null, "raman_active": true, "kinetic_energy": "O 56%, La 35%"}, {"frequency_cm-1": 91, "symmetry": "B2u (∥ b)", "relative_intensity": 0, "raman_active": false, "kinetic_energy": "La 96%"}, {"frequency_cm-1": 94, "symmetry": "B2g", "relative_intensity": null, "raman_active": true, "kinetic_energy": "La 87%"}, {"frequency_cm-1": 100, "symmetry": "B1u (∥ c)", "relative_intensity": 5, "raman_active": false, "kinetic_energy": "La 52%, O 40%"}, {"frequency_cm-1": 105, "symmetry": "B1g", "relative_intensity": null, "raman_active": true, "kinetic_energy": "La 92%"}, {"frequency_cm-1": 108, "symmetry": "B3g", "relative_intensity": null, "raman_active": true, "kinetic_energy": "La 97%"}, {"frequency_cm-1": 113, "symmetry": "B1u (∥ c)", "relative_intensity": 0, "raman_active": false, "kinetic_energy": "La 86%"}, {"frequency_cm-1": 113, "symmetry": "Ag", "relative_intensity": null, "raman_active": true, "kinetic_energy": "La 80%, O 19%"}, {"frequency_cm-1": 114, "symmetry": "B1g", "relative_intensity": null, "raman_active": true, "kinetic_energy": "La 91%"}, {"frequency_cm-1": 114, "symmetry": "B3u (∥ a)", "relative_intensity": 4, "raman_active": false, "kinetic_energy": "La 82%"}, {"frequency_cm-1": 115, "symmetry": "Au", "relative_intensity": null, "raman_active": false, "kinetic_energy": "La 80%, O 19%"}, {"frequency_cm-1": 118, "symmetry": "B3g", "relative_intensity": null, "raman_active": true, "kinetic_energy": "La 98%"}, {"frequency_cm-1": 120, "symmetry": "B2u (∥ b)", "relative_intensity": 0, "raman_active": false, "kinetic_energy": "La 91%"}, {"frequency_cm-1": 122, "symmetry": "Au", "relative_intensity": null, "raman_active": false, "kinetic_energy": "La 85%"}, {"frequency_cm-1": 124, "symmetry": "B2g", "relative_intensity": null, "raman_active": true, "kinetic_energy": "La 77%, O 18%"}, {"frequency_cm-1": 125, "symmetry": "B1u (∥ c)", "relative_intensity": 9, "raman_active": false, "kinetic_energy": "La 69%, O 28%"}, {"frequency_cm-1": 125, "symmetry": "B3u (∥ a)", "relative_intensity": 11, "raman_active": false, "kinetic_energy": "La 80%"}, {"frequency_cm-1": 127, "symmetry": "Au", "relative_intensity": null, "raman_active": false, "kinetic_energy": "La 96%"}, {"frequency_cm-1": 128, "symmetry": "B2g", "relative_intensity": null, "raman_active": true, "kinetic_energy": "La 90%"}, {"frequency_cm-1": 129, "symmetry": "B3g", "relative_intensity": null, "raman_active": true, "kinetic_energy": "La 96%"}, {"frequency_cm-1": 129, "symmetry": "Ag", "relative_intensity": null, "raman_active": true, "kinetic_energy": "La 93%"}, {"frequency_cm-1": 129, "symmetry": "B2u (∥ b)", "relative_intensity": 2, "raman_active": false, "kinetic_energy": "La 98%"}, {"frequency_cm-1": 137, "symmetry": "Ag", "relative_intensity": null, "raman_active": true, "kinetic_energy": "La 86%"}, {"frequency_cm-1": 138, "symmetry": "B1g", "relative_intensity": null, "raman_active": true, "kinetic_energy": "La 66%, O 33%"}, {"frequency_cm-1": 142, "symmetry": "B1g", "relative_intensity": null, "raman_active": true, "kinetic_energy": "O 64%, La 36%", "motion": "turns SiO₄ groups"}, {"frequency_cm-1": 146, "symmetry": "B3u (∥ a)", "relative_intensity": 30, "raman_active": false, "kinetic_energy": "La 49%, O 38%"}, {"frequency_cm-1": 146, "symmetry": "B1u (∥ c)", "relative_intensity": 0, "raman_active": false, "kinetic_energy": "La 96%"}, {"frequency_cm-1": 146, "symmetry": "Au", "relative_intensity": null, "raman_active": false, "kinetic_energy": "O 83%, La 17%", "motion": "turns SiO₄ groups"}, {"frequency_cm-1": 151, "symmetry": "Ag", "relative_intensity": null, "raman_active": true, "kinetic_energy": "La 48%, O 40%"}, {"frequency_cm-1": 153, "symmetry": "B2g", "relative_intensity": null, "raman_active": true, "kinetic_energy": "La 73%, O 25%"}, {"frequency_cm-1": 162, "symmetry": "B1u (∥ c)", "relative_intensity": 10, "raman_active": false, "kinetic_energy": "O 65%, Si 22%", "motion": "shifts SiO₄ groups"}, {"frequency_cm-1": 165, "symmetry": "B3u (∥ a)", "relative_intensity": 2, "raman_active": false, "kinetic_energy": "La 83%, O 15%"}, {"frequency_cm-1": 169, "symmetry": "Ag", "relative_intensity": null, "raman_active": true, "kinetic_energy": "La 75%, O 21%"}, {"frequency_cm-1": 174, "symmetry": "B2u (∥ b)", "relative_intensity": 43, "raman_active": false, "kinetic_energy": "O 59%, Si 24%, La 17%", "motion": "shifts SiO₄ groups"}, {"frequency_cm-1": 176, "symmetry": "B3g", "relative_intensity": null, "raman_active": true, "kinetic_energy": "O 57%, Si 24%, La 19%", "motion": "shifts SiO₄ groups"}, {"frequency_cm-1": 178, "symmetry": "B3u (∥ a)", "relative_intensity": 0, "raman_active": false, "kinetic_energy": "O 55%, La 38%"}, {"frequency_cm-1": 180, "symmetry": "Ag", "relative_intensity": null, "raman_active": true, "kinetic_energy": "La 64%, O 27%"}, {"frequency_cm-1": 183, "symmetry": "B3g", "relative_intensity": null, "raman_active": true, "kinetic_energy": "O 73%, La 27%", "motion": "turns SiO₄ groups"}, {"frequency_cm-1": 183, "symmetry": "B2g", "relative_intensity": null, "raman_active": true, "kinetic_energy": "La 77%, O 18%"}, {"frequency_cm-1": 184, "symmetry": "B1u (∥ c)", "relative_intensity": 9, "raman_active": false, "kinetic_energy": "O 69%, La 25%", "motion": "stretches La–O"}, {"frequency_cm-1": 186, "symmetry": "B1g", "relative_intensity": null, "raman_active": true, "kinetic_energy": "O 71%, La 16%", "motion": "stretches La–O"}, {"frequency_cm-1": 187, "symmetry": "Ag", "relative_intensity": null, "raman_active": true, "kinetic_energy": "O 62%, La 34%", "motion": "stretches La–O"}, {"frequency_cm-1": 189, "symmetry": "Au", "relative_intensity": null, "raman_active": false, "kinetic_energy": "O 77%", "motion": "stretches La–O"}, {"frequency_cm-1": 190, "symmetry": "B2g", "relative_intensity": null, "raman_active": true, "kinetic_energy": "La 52%, O 40%"}, {"frequency_cm-1": 193, "symmetry": "B2u (∥ b)", "relative_intensity": 2, "raman_active": false, "kinetic_energy": "O 90%", "motion": "turns SiO₄ groups"}, {"frequency_cm-1": 195, "symmetry": "Au", "relative_intensity": null, "raman_active": false, "kinetic_energy": "O 74%, Si 16%"}, {"frequency_cm-1": 197, "symmetry": "B2g", "relative_intensity": null, "raman_active": true, "kinetic_energy": "O 46%, La 39%"}, {"frequency_cm-1": 199, "symmetry": "B1g", "relative_intensity": null, "raman_active": true, "kinetic_energy": "O 67%, La 23%"}, {"frequency_cm-1": 202, "symmetry": "B3u (∥ a)", "relative_intensity": 7, "raman_active": false, "kinetic_energy": "La 90%"}, {"frequency_cm-1": 211, "symmetry": "B3u (∥ a)", "relative_intensity": 0, "raman_active": false, "kinetic_energy": "O 55%, La 30%", "motion": "shifts SiO₄ groups"}, {"frequency_cm-1": 213, "symmetry": "B1u (∥ c)", "relative_intensity": 0, "raman_active": false, "kinetic_energy": "La 95%"}, {"frequency_cm-1": 215, "symmetry": "B3g", "relative_intensity": null, "raman_active": true, "kinetic_energy": "O 99%", "motion": "turns SiO₄ groups"}, {"frequency_cm-1": 217, "symmetry": "B1u (∥ c)", "relative_intensity": 0, "raman_active": false, "kinetic_energy": "La 78%, O 22%"}, {"frequency_cm-1": 218, "symmetry": "B2g", "relative_intensity": null, "raman_active": true, "kinetic_energy": "La 66%, O 28%"}, {"frequency_cm-1": 219, "symmetry": "B1g", "relative_intensity": null, "raman_active": true, "kinetic_energy": "La 73%, O 23%"}, {"frequency_cm-1": 220, "symmetry": "B2u (∥ b)", "relative_intensity": 2, "raman_active": false, "kinetic_energy": "O 97%", "motion": "turns SiO₄ groups"}, {"frequency_cm-1": 222, "symmetry": "B3g", "relative_intensity": null, "raman_active": true, "kinetic_energy": "La 67%, O 33%"}, {"frequency_cm-1": 223, "symmetry": "Ag", "relative_intensity": null, "raman_active": true, "kinetic_energy": "La 93%"}, {"frequency_cm-1": 230, "symmetry": "B3u (∥ a)", "relative_intensity": 7, "raman_active": false, "kinetic_energy": "O 57%, La 40%"}, {"frequency_cm-1": 239, "symmetry": "B2g", "relative_intensity": null, "raman_active": true, "kinetic_energy": "O 66%, La 18%, Si 17%"}, {"frequency_cm-1": 265, "symmetry": "B3u (∥ a)", "relative_intensity": 0, "raman_active": false, "kinetic_energy": "O 91%", "motion": "stretches La–O"}, {"frequency_cm-1": 266, "symmetry": "B1u (∥ c)", "relative_intensity": 24, "raman_active": false, "kinetic_energy": "O 91%", "motion": "stretches La–O"}, {"frequency_cm-1": 270, "symmetry": "B2g", "relative_intensity": null, "raman_active": true, "kinetic_energy": "O 97%", "motion": "stretches La–O"}, {"frequency_cm-1": 271, "symmetry": "Ag", "relative_intensity": null, "raman_active": true, "kinetic_energy": "O 96%", "motion": "stretches La–O"}, {"frequency_cm-1": 273, "symmetry": "B3g", "relative_intensity": null, "raman_active": true, "kinetic_energy": "O 95%", "motion": "stretches La–O"}, {"frequency_cm-1": 273, "symmetry": "Ag", "relative_intensity": null, "raman_active": true, "kinetic_energy": "O 94%", "motion": "stretches La–O"}, {"frequency_cm-1": 274, "symmetry": "B1g", "relative_intensity": null, "raman_active": true, "kinetic_energy": "O 95%", "motion": "stretches La–O"}, {"frequency_cm-1": 277, "symmetry": "Au", "relative_intensity": null, "raman_active": false, "kinetic_energy": "O 92%", "motion": "stretches La–O"}, {"frequency_cm-1": 278, "symmetry": "B2g", "relative_intensity": null, "raman_active": true, "kinetic_energy": "O 89%", "motion": "stretches La–O"}, {"frequency_cm-1": 279, "symmetry": "B2u (∥ b)", "relative_intensity": 28, "raman_active": false, "kinetic_energy": "O 92%", "motion": "stretches La–O"}, {"frequency_cm-1": 286, "symmetry": "B3u (∥ a)", "relative_intensity": 5, "raman_active": false, "kinetic_energy": "O 90%", "motion": "stretches La–O"}, {"frequency_cm-1": 286, "symmetry": "B1g", "relative_intensity": null, "raman_active": true, "kinetic_energy": "O 100%", "motion": "stretches La–O"}, {"frequency_cm-1": 289, "symmetry": "B1u (∥ c)", "relative_intensity": 100, "raman_active": false, "kinetic_energy": "O 91%", "motion": "stretches La–O"}, {"frequency_cm-1": 291, "symmetry": "B3g", "relative_intensity": null, "raman_active": true, "kinetic_energy": "O 98%", "motion": "stretches La–O"}, {"frequency_cm-1": 291, "symmetry": "Au", "relative_intensity": null, "raman_active": false, "kinetic_energy": "O 95%", "motion": "stretches La–O"}, {"frequency_cm-1": 292, "symmetry": "B2u (∥ b)", "relative_intensity": 3, "raman_active": false, "kinetic_energy": "O 96%", "motion": "stretches La–O"}, {"frequency_cm-1": 311, "symmetry": "Au", "relative_intensity": null, "raman_active": false, "kinetic_energy": "O 92%", "motion": "stretches La–O"}, {"frequency_cm-1": 311, "symmetry": "B2u (∥ b)", "relative_intensity": 64, "raman_active": false, "kinetic_energy": "O 92%", "motion": "stretches La–O"}, {"frequency_cm-1": 312, "symmetry": "Ag", "relative_intensity": null, "raman_active": true, "kinetic_energy": "O 98%", "motion": "stretches La–O"}, {"frequency_cm-1": 313, "symmetry": "B2g", "relative_intensity": null, "raman_active": true, "kinetic_energy": "O 97%", "motion": "stretches La–O"}, {"frequency_cm-1": 326, "symmetry": "B3u (∥ a)", "relative_intensity": 20, "raman_active": false, "kinetic_energy": "O 94%", "motion": "stretches La–O"}, {"frequency_cm-1": 332, "symmetry": "B2u (∥ b)", "relative_intensity": 0, "raman_active": false, "kinetic_energy": "O 100%", "motion": "stretches La–O"}, {"frequency_cm-1": 334, "symmetry": "Au", "relative_intensity": null, "raman_active": false, "kinetic_energy": "O 99%", "motion": "stretches La–O"}, {"frequency_cm-1": 343, "symmetry": "B1u (∥ c)", "relative_intensity": 17, "raman_active": false, "kinetic_energy": "O 95%", "motion": "stretches La–O"}, {"frequency_cm-1": 355, "symmetry": "Ag", "relative_intensity": null, "raman_active": true, "kinetic_energy": "O 100%", "motion": "bends SiO₄ groups"}, {"frequency_cm-1": 358, "symmetry": "B2g", "relative_intensity": null, "raman_active": true, "kinetic_energy": "O 93%", "motion": "bends SiO₄ groups"}, {"frequency_cm-1": 359, "symmetry": "Au", "relative_intensity": null, "raman_active": false, "kinetic_energy": "O 100%", "motion": "bends SiO₄ groups"}, {"frequency_cm-1": 360, "symmetry": "B1g", "relative_intensity": null, "raman_active": true, "kinetic_energy": "O 100%", "motion": "bends SiO₄ groups"}, {"frequency_cm-1": 361, "symmetry": "B1u (∥ c)", "relative_intensity": 0, "raman_active": false, "kinetic_energy": "O 96%", "motion": "stretches La–O"}, {"frequency_cm-1": 363, "symmetry": "B3u (∥ a)", "relative_intensity": 4, "raman_active": false, "kinetic_energy": "O 97%", "motion": "stretches La–O"}, {"frequency_cm-1": 366, "symmetry": "B1u (∥ c)", "relative_intensity": 22, "raman_active": false, "kinetic_energy": "O 97%", "motion": "stretches La–O"}, {"frequency_cm-1": 374, "symmetry": "B3g", "relative_intensity": null, "raman_active": true, "kinetic_energy": "O 98%", "motion": "stretches La–O"}, {"frequency_cm-1": 381, "symmetry": "B1g", "relative_intensity": null, "raman_active": true, "kinetic_energy": "O 97%", "motion": "stretches La–O"}, {"frequency_cm-1": 386, "symmetry": "B2u (∥ b)", "relative_intensity": 0, "raman_active": false, "kinetic_energy": "O 100%", "motion": "bends SiO₄ groups"}, {"frequency_cm-1": 388, "symmetry": "B3u (∥ a)", "relative_intensity": 0, "raman_active": false, "kinetic_energy": "O 98%", "motion": "stretches La–O"}, {"frequency_cm-1": 390, "symmetry": "B3g", "relative_intensity": null, "raman_active": true, "kinetic_energy": "O 100%", "motion": "stretches La–O"}, {"frequency_cm-1": 393, "symmetry": "Ag", "relative_intensity": null, "raman_active": true, "kinetic_energy": "O 96%", "motion": "stretches La–O"}, {"frequency_cm-1": 398, "symmetry": "B2g", "relative_intensity": null, "raman_active": true, "kinetic_energy": "O 98%", "motion": "stretches La–O"}, {"frequency_cm-1": 401, "symmetry": "B3g", "relative_intensity": null, "raman_active": true, "kinetic_energy": "O 93%", "motion": "stretches La–O"}, {"frequency_cm-1": 401, "symmetry": "B1g", "relative_intensity": null, "raman_active": true, "kinetic_energy": "O 94%", "motion": "stretches La–O"}, {"frequency_cm-1": 406, "symmetry": "B3u (∥ a)", "relative_intensity": 89, "raman_active": false, "kinetic_energy": "O 82%", "motion": "stretches La–O"}, {"frequency_cm-1": 418, "symmetry": "Ag", "relative_intensity": null, "raman_active": true, "kinetic_energy": "O 95%", "motion": "stretches La–O"}, {"frequency_cm-1": 425, "symmetry": "B2g", "relative_intensity": null, "raman_active": true, "kinetic_energy": "O 99%", "motion": "stretches La–O"}, {"frequency_cm-1": 455, "symmetry": "B2u (∥ b)", "relative_intensity": 16, "raman_active": false, "kinetic_energy": "O 82%, Si 17%", "motion": "bends SiO₄ groups"}, {"frequency_cm-1": 459, "symmetry": "Au", "relative_intensity": null, "raman_active": false, "kinetic_energy": "O 82%, Si 17%", "motion": "bends SiO₄ groups"}, {"frequency_cm-1": 463, "symmetry": "B3g", "relative_intensity": null, "raman_active": true, "kinetic_energy": "O 91%", "motion": "stretches La–O"}, {"frequency_cm-1": 468, "symmetry": "B1g", "relative_intensity": null, "raman_active": true, "kinetic_energy": "O 89%", "motion": "stretches La–O"}, {"frequency_cm-1": 476, "symmetry": "B1u (∥ c)", "relative_intensity": 3, "raman_active": false, "kinetic_energy": "O 73%, Si 26%", "motion": "bends SiO₄ groups"}, {"frequency_cm-1": 477, "symmetry": "Ag", "relative_intensity": null, "raman_active": true, "kinetic_energy": "O 74%, Si 25%", "motion": "bends SiO₄ groups"}, {"frequency_cm-1": 488, "symmetry": "Ag", "relative_intensity": null, "raman_active": true, "kinetic_energy": "O 76%, Si 23%", "motion": "bends SiO₄ groups"}, {"frequency_cm-1": 490, "symmetry": "B3u (∥ a)", "relative_intensity": 0, "raman_active": false, "kinetic_energy": "O 77%, Si 21%", "motion": "bends SiO₄ groups"}, {"frequency_cm-1": 491, "symmetry": "B2g", "relative_intensity": null, "raman_active": true, "kinetic_energy": "O 76%, Si 23%", "motion": "bends SiO₄ groups"}, {"frequency_cm-1": 493, "symmetry": "B1u (∥ c)", "relative_intensity": 4, "raman_active": false, "kinetic_energy": "O 79%, Si 20%", "motion": "bends SiO₄ groups"}, {"frequency_cm-1": 504, "symmetry": "B3u (∥ a)", "relative_intensity": 0, "raman_active": false, "kinetic_energy": "O 96%", "motion": "stretches La–O"}, {"frequency_cm-1": 507, "symmetry": "B1u (∥ c)", "relative_intensity": 0, "raman_active": false, "kinetic_energy": "O 93%", "motion": "stretches La–O"}, {"frequency_cm-1": 514, "symmetry": "B2g", "relative_intensity": null, "raman_active": true, "kinetic_energy": "O 91%", "motion": "bends SiO₄ groups"}, {"frequency_cm-1": 516, "symmetry": "B1g", "relative_intensity": null, "raman_active": true, "kinetic_energy": "O 92%", "motion": "stretches La–O"}, {"frequency_cm-1": 522, "symmetry": "B3g", "relative_intensity": null, "raman_active": true, "kinetic_energy": "O 87%", "motion": "bends SiO₄ groups"}, {"frequency_cm-1": 523, "symmetry": "B3u (∥ a)", "relative_intensity": 2, "raman_active": false, "kinetic_energy": "O 89%", "motion": "bends SiO₄ groups"}, {"frequency_cm-1": 530, "symmetry": "Au", "relative_intensity": null, "raman_active": false, "kinetic_energy": "O 95%", "motion": "stretches La–O"}, {"frequency_cm-1": 533, "symmetry": "Ag", "relative_intensity": null, "raman_active": true, "kinetic_energy": "O 95%", "motion": "stretches La–O"}, {"frequency_cm-1": 534, "symmetry": "B2u (∥ b)", "relative_intensity": 0, "raman_active": false, "kinetic_energy": "O 91%", "motion": "stretches La–O"}, {"frequency_cm-1": 535, "symmetry": "B2g", "relative_intensity": null, "raman_active": true, "kinetic_energy": "O 94%", "motion": "stretches La–O"}, {"frequency_cm-1": 542, "symmetry": "B1u (∥ c)", "relative_intensity": 0, "raman_active": false, "kinetic_energy": "O 94%", "motion": "stretches La–O"}, {"frequency_cm-1": 550, "symmetry": "Ag", "relative_intensity": null, "raman_active": true, "kinetic_energy": "O 98%", "motion": "stretches La–O"}, {"frequency_cm-1": 551, "symmetry": "B1u (∥ c)", "relative_intensity": 0, "raman_active": false, "kinetic_energy": "O 93%", "motion": "stretches La–O"}, {"frequency_cm-1": 562, "symmetry": "B2g", "relative_intensity": null, "raman_active": true, "kinetic_energy": "O 90%", "motion": "stretches La–O"}, {"frequency_cm-1": 562, "symmetry": "B3u (∥ a)", "relative_intensity": 0, "raman_active": false, "kinetic_energy": "O 90%", "motion": "stretches La–O"}, {"frequency_cm-1": 801, "symmetry": "B1u (∥ c)", "relative_intensity": 2, "raman_active": false, "kinetic_energy": "O 99%", "motion": "stretches Si–O symmetrically"}, {"frequency_cm-1": 801, "symmetry": "Ag", "relative_intensity": null, "raman_active": true, "kinetic_energy": "O 99%", "motion": "stretches Si–O symmetrically"}, {"frequency_cm-1": 802, "symmetry": "B3u (∥ a)", "relative_intensity": 3, "raman_active": false, "kinetic_energy": "O 98%", "motion": "stretches Si–O symmetrically"}, {"frequency_cm-1": 803, "symmetry": "B2g", "relative_intensity": null, "raman_active": true, "kinetic_energy": "O 98%", "motion": "stretches Si–O symmetrically"}, {"frequency_cm-1": 820, "symmetry": "B3u (∥ a)", "relative_intensity": 25, "raman_active": false, "kinetic_energy": "O 55%, Si 45%", "motion": "stretches Si–O antisymmetrically"}, {"frequency_cm-1": 830, "symmetry": "Ag", "relative_intensity": null, "raman_active": true, "kinetic_energy": "O 54%, Si 45%", "motion": "stretches Si–O antisymmetrically"}, {"frequency_cm-1": 833, "symmetry": "B1u (∥ c)", "relative_intensity": 39, "raman_active": false, "kinetic_energy": "O 54%, Si 45%", "motion": "stretches Si–O antisymmetrically"}, {"frequency_cm-1": 835, "symmetry": "B2g", "relative_intensity": null, "raman_active": true, "kinetic_energy": "O 54%, Si 46%", "motion": "stretches Si–O antisymmetrically"}, {"frequency_cm-1": 843, "symmetry": "B2u (∥ b)", "relative_intensity": 61, "raman_active": false, "kinetic_energy": "O 55%, Si 45%", "motion": "stretches Si–O antisymmetrically"}, {"frequency_cm-1": 843, "symmetry": "B3g", "relative_intensity": null, "raman_active": true, "kinetic_energy": "O 55%, Si 45%", "motion": "stretches Si–O antisymmetrically"}, {"frequency_cm-1": 869, "symmetry": "Ag", "relative_intensity": null, "raman_active": true, "kinetic_energy": "O 52%, Si 47%", "motion": "stretches Si–O antisymmetrically"}, {"frequency_cm-1": 870, "symmetry": "B1u (∥ c)", "relative_intensity": 21, "raman_active": false, "kinetic_energy": "O 53%, Si 47%", "motion": "stretches Si–O antisymmetrically"}, {"frequency_cm-1": 870, "symmetry": "Au", "relative_intensity": null, "raman_active": false, "kinetic_energy": "O 53%, Si 46%", "motion": "stretches Si–O antisymmetrically"}, {"frequency_cm-1": 871, "symmetry": "B1g", "relative_intensity": null, "raman_active": true, "kinetic_energy": "O 53%, Si 46%", "motion": "stretches Si–O antisymmetrically"}, {"frequency_cm-1": 881, "symmetry": "B3u (∥ a)", "relative_intensity": 22, "raman_active": false, "kinetic_energy": "O 55%, Si 45%", "motion": "stretches Si–O antisymmetrically"}, {"frequency_cm-1": 903, "symmetry": "B2g", "relative_intensity": null, "raman_active": true, "kinetic_energy": "O 56%, Si 44%", "motion": "stretches Si–O antisymmetrically"}]}, "ground_state": {"method": "r²SCAN", "program": "dft", "energy_above_hull_meV_per_atom": 0, "magnetic_order": "none"}, "notes_on_the_results": {"notes": ["The second strongest line, at 406 cm⁻¹, is 89% as strong as the strongest, so a small error could make them change places.", "The Born charges, as means over directions and each element's atoms, are 4.05 for La, 3.16 for Si and −2.42 for O. A line's dipole needn't follow from the mean Born charges, since their principal values run from −3.48 to −1.66 for O."]}, "run_times": {"this_property": ["r²SCAN DFPT Γ-point phonons, permittivity and Born charges with their ground state (52 atoms, 12 k-points, further k-points of its own for the field's response): 3.9 min on 16 vCPUs (Intel Xeon)."]}}